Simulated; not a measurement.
{"material": "P4/nmm SnO(001) on I4/mmm BaO₂(001)", "family": "junctions of semiconductors and insulators", "design": {"substrate": "BaO2", "film": "SnO", "fit": 1}, "method": "One abrupt interface between two stoichiometric slabs in vacuum, at 0 K, with the film strained to the substrate. Indices are on the axes of each space group's standard setting. Each crystal was relaxed beforehand in r²SCAN+rVV10 in VASP. The learned potential PET-MAD ranked its faces and endings, and with D3 chose the arrangement, and but for magnetic metals and some other magnets set the film's thinning and inner displacements and each slab's far face, which DFT holds as they are. r²SCAN+rVV10 in our DFT code (PAW, 480 eV, dipole correction) relaxed up to 6 Å on each side of the interface, and the same atoms of each slab alone, for up to three pairs of endings. The values are those of the pair with the highest work of separation less the cost of its two cuts, which is the potential's less what the bare slabs gain in DFT. Band edges are those of the unstrained bulk crystals in HSE06, plus any spin–orbit shift from r²SCAN in VASP, lined up by the atoms' potentials in each slab's middle, and followed to the interface along any field there.", "check_against_measurements": {"summary": "The valence offsets were compared with published measurements on 103 pairs, whatever face was measured, and the conduction offsets on 40, many of them derived from measured gaps. They were 0.91 and 0.93 eV off (root mean square). Half of the valence offsets were within 0.38 eV, but 19 missed by over 1 eV, and the worst by 3.9 eV. Sorted afterwards, those with a face that is said to be made neutral by a partly filled plane, or with a warning of a field, did no better than predicting no change, and those with a gap of over 6 eV were about 1.2 eV off. The work and the dipole are unchecked. About a fifth of the library was added after this comparison: most of its magnets, ordered alloys and semimetals, every crystal of over 24 atoms, and those with Pr, Nd or a noble gas.", "properties": {"valence offset": {"bar": "missed, with a mean error in a change of 0.92 eV, against a bar of 0.35 and 1.76 for predicting no change", "least_change_taken_as_resolved": "0.95 eV"}, "conduction offset": {"bar": "missed, with a mean error in a change of 0.70 eV, against a bar of 0.35 and 1.42 for predicting no change", "least_change_taken_as_resolved": "0.95 eV"}}}, "known_limit": "Our DFT code often warns that a k-mesh, which is shifted off Γ, lacks the crystal's symmetry. For 107 bulk crystals with that warning, the HSE06 gaps were within 0.1 eV of VASP's. Its effect on the slabs is untested.", "warnings": ["Nothing tests how far the two crystals would react in time, or whether this interface could be grown. Other faces, endings or oxygen contents can give very different values."], "caution": "Some of these results are doubtful; see the notes after them.", "substrate": {"formula": "BaO2", "space_group": "I4/mmm", "lattice_lengths_A": [3.79, 3.79, 6.813], "face": "(001)", "cells_in_the_ending": 1, "outer_planes_before_relaxing": "O, Ba at 0.7 Å, O at 1.5 Å", "on_the_relaxed_bare_face": "each element's outermost atom lies at a depth of 0.0 Å for O and 0.8 Å for Ba", "hse06_gap_eV": 3.86, "r2scan_rvv10_gap_without_spin_orbit_coupling_eV": 2.68, "spin_orbit_coupling_included": true, "bare_ionisation_energy_eV": 5.54, "bare_electron_affinity_eV": 1.68}, "film": {"formula": "SnO", "space_group": "P4/nmm", "lattice_lengths_A": [3.797, 3.797, 4.771], "face": "(001)", "cells_in_the_ending": 1, "outer_planes_before_relaxing": "Sn, O₂ at 1.2 Å, Sn at 2.3 Å", "on_the_relaxed_bare_face": "each element's outermost atom lies at a depth of 0.0 Å for Sn and 1.2 Å for O", "note": "The lattice lengths are the unstrained crystal's, and the bare levels the strained film's.", "hse06_gap_eV": 0.24, "r2scan_rvv10_gap_without_spin_orbit_coupling_eV": -0.01, "spin_orbit_coupling_included": true, "bare_ionisation_energy_eV": 4.35, "bare_electron_affinity_eV": 4.11}, "fit": "1 cell of SnO(001) on 1 of BaO₂(001), with [010] along [100], in 14.4 Å² and 38 atoms; the film is strained by −0.2% and −0.2% in the plane and +0.6% along its normal", "values": {"valence_offset_eV": 3.42, "conduction_offset_eV": -0.19, "work_of_separation_J_per_m2": 1.37, "shortest_distance_across_A": 1.98, "interface_dipole_eV": 2.23, "alignment": "straddling (type I), with the lower conduction edge in SnO and the higher valence edge in SnO"}, "standard_errors": {"valence_offset_eV": 0.2, "conduction_offset_eV": 0.2, "interface_dipole_eV": 0.2}, "definitions": {"valence_offset_eV": "The film's valence edge less the substrate's.", "conduction_offset_eV": "The film's conduction edge less the substrate's.", "work_of_separation_J_per_m2": "The energy to part the interface into two relaxed slabs, with the film still strained.", "shortest_distance_across_A": "The shortest distance between an atom of the substrate and one of the film.", "interface_dipole_eV": "How far joining raises the film's levels against the substrate's, from where a common vacuum level puts them.", "standard_errors": "Rough allowances for tied endings, a field in a slab, charge in r²SCAN's bands or a semimetal's gap on the k-mesh. They aren't statistical, and leave out the method's own error."}, "search": ["the learned potential PET-MAD, with D3's dispersion, relaxed 32 placings, and has a work of separation of 1.36 J/m² for this one", "BaO₂ ends, before relaxing and in one cell of its face, in O, Ba at 0.7 Å, O at 1.5 Å", "SnO ends, before relaxing and in one cell of its face, in Sn, O₂ at 1.2 Å, Sn at 2.3 Å"], "other_endings": [], "bonding": "shortest distance across 1.98 Å (Sn–O, the film's atom first); contacts within 1.17 times their covalent radii and 0.7 Å of both atoms' shortest: Sn–O 13.9 per nm² at 1.98–2.02 Å", "structure": {"cell_A": [[3.79, 0.0, 0.0], [0.0, 3.79, 0.0], [0.0, 0.0, 56.0]], "symbols": "O Ba O O Ba O O Ba O O Ba O O Ba O O Ba O Sn O O Sn Sn O O Sn Sn O O Sn Sn O O Sn Sn O O Sn", "substrate_atoms": 18, "positions_from_the_learned_potential_A": [[3.79, 3.78, 6.82], [1.89, 1.88, 7.58], [3.78, 3.78, 8.31], [1.89, 1.9, 10.22], [3.79, 3.78, 10.96], [1.9, 1.9, 11.7], [3.79, 3.79, 13.61], [1.9, 1.9, 14.36], [0.0, 0.0, 15.1], [1.9, 1.9, 17.02], [0.0, 0.0, 17.76], [1.9, 1.9, 18.51], [3.79, 3.79, 20.42], [1.9, 1.89, 21.12], [0.01, 0.0, 21.91], [1.9, 1.89, 24.71], [0.02, 3.79, 24.54], [3.78, 1.89, 26.4], [3.73, 0.01, 49.18], [1.84, 0.01, 48.02], [3.73, 1.9, 48.02], [1.84, 1.9, 46.86], [3.74, 0.0, 44.27], [1.84, 0.0, 43.12], [3.74, 1.9, 43.12], [1.84, 1.9, 41.96], [3.74, 0.0, 39.47], [1.84, 0.0, 38.32], [3.74, 1.9, 38.32], [1.84, 1.9, 37.16], [3.74, 0.0, 34.67], [1.84, 0.0, 33.52], [3.74, 1.9, 33.52], [1.84, 1.9, 32.36], [0.04, 3.79, 29.44], [1.48, 3.78, 27.72], [2.91, 1.89, 28.91], [1.9, 1.89, 26.99]], "relaxed_positions_A": [[3.79, 3.78, 6.82], [1.89, 1.88, 7.58], [3.78, 3.78, 8.31], [1.89, 1.9, 10.22], [3.79, 3.78, 10.96], [1.9, 1.9, 11.7], [3.79, 3.79, 13.61], [1.9, 1.9, 14.36], [0.0, 0.0, 15.1], [1.9, 1.9, 17.02], [0.0, 0.0, 17.76], [1.9, 1.9, 18.51], [3.79, 3.79, 20.42], [1.9, 1.89, 21.21], [0.0, -0.0, 21.9], [1.89, 1.89, 24.54], [0.01, 3.79, 24.49], [3.77, 1.89, 26.32], [3.74, 0.0, 49.21], [1.84, 0.0, 48.05], [3.74, 1.9, 48.05], [1.84, 1.9, 46.89], [3.74, -0.0, 44.3], [1.85, -0.0, 43.15], [3.74, 1.9, 43.15], [1.85, 1.89, 41.99], [3.74, -0.0, 39.5], [1.85, -0.0, 38.35], [3.74, 1.9, 38.35], [1.85, 1.89, 37.2], [3.74, -0.0, 34.71], [1.85, -0.0, 33.55], [3.74, 1.9, 33.55], [1.85, 1.89, 32.4], [0.03, 3.79, 29.41], [1.45, 3.79, 27.63], [2.93, 1.89, 28.82], [1.89, 1.89, 26.94]], "largest_force_eV_per_A": 0.074}, "notes_on_the_results": {"warnings": ["r²SCAN all but closes SnO's gap, so its edges are less sure.", "In r²SCAN's narrower gaps the two crystals' bands overlap, so charge that passes between them may make the offsets too small.", "The joined cell has rearranged, moving an atom of O in BaO₂ by 2.1 Å, and another search could end elsewhere.", "The crystals have begun to react or mix, and the values include that. These atoms have lost at least half of their shortest bonds to their own crystal, and are bonded to the other: 1 O of BaO₂ (from O to Sn)."]}, "run_times": ["structure search with the learned potential PET-MAD and D3 (38 atoms): 107 s on 16 vCPUs (AMD EPYC).", "r²SCAN+rVV10 potentials and edges of a bulk crystal in our DFT code, 2 runs (3 to 4 atoms): 4 to 7 s each on 16 vCPUs (Intel Xeon).", "HSE06 band edges of a bulk crystal in our DFT code, 2 runs (3 to 4 atoms): 8 s each on 16 vCPUs (AMD EPYC).", "r²SCAN+rVV10 relaxation of a slab in our DFT code, 3 runs (18 to 38 atoms): 19 to 102 s each on 16 vCPUs (AMD EPYC, Intel Xeon).", "r²SCAN+rVV10 single point of a slab in our DFT code, 3 runs (18 to 38 atoms): 9 to 44 s each on 16 vCPUs (AMD EPYC)."]}